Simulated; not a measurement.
{"material": "P6/mmm LaZn₅(0001) on Fddd RuAl₂(001)", "family": "metals on semiconductors and insulators", "design": {"substrate": "RuAl2", "film": "LaZn5", "fit": 1}, "method": "One abrupt interface between two stoichiometric slabs in vacuum, at 0 K, with the film strained to the substrate. Each crystal was relaxed beforehand in r²SCAN+rVV10 in VASP. The learned potential PET-MAD ranked its faces and endings, and with D3 chose the arrangement, and but for a ferromagnet set the film's thinning and inner displacements and each slab's far face, which DFT holds as they are. r²SCAN+rVV10 in our DFT code (PAW, 480 eV, dipole correction) relaxed up to 6 Å on each side of the interface, and the same atoms of each slab alone, for up to three pairs of endings. The values are those of the pair with the highest work of separation less what its two cuts cost in the potential. Band edges are those of the unstrained bulk crystals in HSE06, plus any spin–orbit shift from r²SCAN in VASP, lined up by the atoms' potentials in each slab's middle, and followed to the interface along any field there.", "check_against_measurements": {"summary": "The barriers were compared with published measurements on 249 pairs, whatever face was measured and with a pair's two barriers related by its measured gap, and were 0.45 eV off for electrons and 0.53 for holes (root mean square), with the largest misses on wide gaps. Their differences between two substrates under one metal beat predicting none, though for electrons only narrowly without the gaps of over 5 eV, but those between two metals on one substrate didn't: they were 0.44 eV off against 0.38, though 70% of those measured at 0.2 eV or more had the right sign. The works were compared with those of 62 pairs, mostly from liquid drops on ceramics or glass and then raised by 28% (the median by which the solid metals' calculated surface energies exceed their liquids' measured surface tensions), and were 0.76 J/m² too high on average, most of all on nitrides, SiC and diamond, and their differences were worse than predicting none (1.04 against 0.54 J/m²). The dipole is unchecked. Where two metals' barriers were calculated to differ by 0.65 eV or more, the measured difference was typically a third of that, so a ranking of metals is the calculation's, and may not hold in real contacts. The 25 electron barriers that were calculated at 0.6 eV or less, with 1.5 eV or more for holes, were 0.5 eV too low on average. About a fifth of the library was added after this comparison: most of its magnets, ordered alloys and semimetals, every crystal of over 24 atoms, and those with Pr, Nd or a noble gas. Eleven electron barriers with those metals, seven of them Cr's, were then 0.77 eV off, or 0.43 without Cr on BN, which was 2.2 eV too low. Three more were stopped unfinished.", "properties": {"electron barrier": {"bar": "missed, with an error in a change of substrate of 0.63 eV, against a bar of 0.40 and 1.31 for predicting no change", "least_change_taken_as_resolved": "0.65 eV"}, "hole barrier": {"bar": "missed, with an error in a change of substrate of 0.80 eV, against a bar of 0.40 and 1.71 for predicting no change", "least_change_taken_as_resolved": "0.8 eV"}}, "failed": {"a barrier's change between two metals on one substrate": "an error of 0.44 eV, against a bar of 0.40 and 0.38 for predicting no change", "work of separation": "an error in a change of 1.04 J/m², against a bar of 0.45 and 0.54 for predicting no change"}}, "known_limit": "Against measurements of liquid metals on crystals with a gap, this method's works of separation did worse than predicting no change. They are those of ideal, clean faces, and can be many times the measured ones, above all on diamond, SiC and nitrides. Where a line on other endings gives only their values, their warnings weren't printed. Such an ending may have a field, charge in its bands, next to no gap or rearranged atoms, as about half of those in a test of junctions did.", "warnings": ["Nothing tests whether the two crystals would react, or whether this interface could be grown. Other faces, endings or oxygen contents can give very different values."], "caution": "Some of these results are doubtful; see the notes after them.", "substrate": {"formula": "RuAl2", "space_group": "Fddd", "lattice_lengths_A": [4.699, 7.963, 8.772], "face": "(001)", "cells_in_the_ending": 1, "outer_planes_before_relaxing": "RuAl₂, RuAl₂ at 2.2 Å", "hse06_gap_eV": 0.59, "spin_orbit_coupling_included": true, "bare_ionisation_energy_eV": 4.34, "bare_electron_affinity_eV": 3.74}, "film": {"formula": "LaZn5", "space_group": "P6/mmm", "lattice_lengths_A": [5.41, 5.41, 4.183], "face": "(0001)", "cells_in_the_ending": 1, "outer_planes_before_relaxing": "Zn₃, LaZn₂ at 2.1 Å", "bare_work_function_eV": 4.75}, "fit": "3 cells of LaZn₅(0001) on 4 of RuAl₂(001), with [01-10] along [110], in 74.8 Å² and 186 atoms; the film is strained by +0.3% and −1.9% in the plane and +0.8% along its normal", "values": {"electron_barrier_eV": 0.73, "hole_barrier_eV": -0.14, "work_of_separation_J_per_m2": 3.08, "shortest_distance_across_A": 2.6, "interface_dipole_eV": 0.27}, "standard_errors": {"work_of_separation_J_per_m2": 0.13, "electron_barrier_eV": 0.14, "hole_barrier_eV": 0.14, "interface_dipole_eV": 0.52, "shortest_distance_across_A": 0.02}, "definitions": {"electron_barrier_eV": "The substrate's conduction edge less the Fermi level.", "hole_barrier_eV": "The Fermi level less the substrate's valence edge.", "work_of_separation_J_per_m2": "The energy to part the interface into two relaxed slabs, with the film still strained.", "shortest_distance_across_A": "The shortest distance between an atom of the substrate and one of the film.", "interface_dipole_eV": "How far joining raises the film's levels against the substrate's, from where a common vacuum level puts them.", "standard_errors": "Rough allowances for tied endings, a field in a slab or charge in r²SCAN's bands. They aren't statistical, and leave out the method's own error."}, "search": ["the learned potential PET-MAD, with D3's dispersion, relaxed 32 placings of 2 pairs of endings, and has a work of separation of 3.06 J/m² for this one", "RuAl₂ ends, before relaxing and in one cell of its face, in RuAl₂, RuAl₂ at 2.2 Å", "LaZn₅ ends, before relaxing and in one cell of its face, in Zn₃, LaZn₂ at 2.1 Å"], "other_endings": ["in the same DFT with LaZn₅ ending in LaZn₂, Zn₃ at 2.1 Å, which ranks 0.24 J/m² behind: electron barrier 0.79 eV, hole barrier −0.19 eV, dipole −0.78 eV and work of separation 2.83 J/m²", "another pair of endings ties with the first, in this ranking or in the potential's alone, so its values could have come first"], "bonding": "shortest distance across 2.60 Å (Zn–Al, the film's atom first); contacts within 1.17 times their covalent radii and 0.7 Å of both atoms' shortest: Zn–Al 24.1 per nm² at 2.60–2.69 Å, Zn–Ru 12.0 per nm² at 2.61–2.68 Å", "structure": {"cell_A": [[9.246, 0.0, 0.0], [4.469, 8.094, 0.0], [0.0, 0.0, 48.0]], "symbols": "Ru Al Al Ru Al Al Ru Al Al Ru Al Al Ru Al Al Ru Al Al Ru Al Al Ru Al Al Ru Al Al Ru Al Al Ru Al Al Ru Al Al Ru Al Al Ru Al Al Ru Al Al Ru Al Al Ru Al Al Ru Al Al Ru Al Al Ru Al Al Ru Al Al Ru Al Al Ru Al Al Ru Al Al Ru Al Al Ru Al Al Ru Al Al Ru Al Al Ru Al Al Ru Al Al Ru Al Al Ru Al Al Ru Al Al Ru Al Al Ru Al Al Ru Al Al Ru Al Al Ru Al Al Ru Al Al Ru Al Al Ru Al Al Ru Al Al Ru Al Al Ru Al Al La Zn Zn Zn Zn Zn La Zn Zn Zn Zn Zn La Zn Zn Zn Zn Zn La Zn Zn Zn Zn Zn La Zn Zn Zn Zn Zn La Zn Zn Zn Zn Zn La Zn Zn Zn Zn Zn La Zn Zn Zn Zn Zn La Zn Zn Zn Zn Zn", "substrate_atoms": 132, "positions_from_the_learned_potential_A": [[1.12, 2.02, 6.93], [3.49, 0.65, 6.73], [3.36, 3.39, 6.73], [13.71, 8.09, 9.08], [2.26, 1.32, 9.0], [4.59, 2.72, 9.0], [6.78, 8.09, 11.23], [2.29, 2.71, 11.21], [4.57, 1.33, 11.21], [3.43, 2.02, 13.4], [5.69, 3.36, 13.4], [1.17, 0.69, 13.4], [1.12, 2.02, 15.59], [3.48, 0.69, 15.59], [3.37, 3.36, 15.59], [0.0, 0.0, 17.78], [2.26, 1.33, 17.78], [4.6, 2.72, 17.78], [2.31, 0.0, 19.98], [2.29, 2.72, 19.98], [4.57, 1.33, 19.98], [3.43, 2.02, 22.17], [5.69, 3.36, 22.17], [1.17, 0.69, 22.17], [1.12, 2.02, 24.34], [3.48, 0.7, 24.36], [3.37, 3.36, 24.35], [0.01, 0.01, 26.52], [2.26, 1.35, 26.56], [4.6, 2.71, 26.54], [2.35, 0.0, 28.67], [2.28, 2.77, 28.78], [4.68, 1.33, 28.77], [3.35, 6.07, 6.93], [5.72, 4.7, 6.73], [5.6, 7.43, 6.73], [11.48, 4.04, 9.08], [4.49, 5.37, 9.0], [6.82, 6.77, 9.0], [4.54, 4.04, 11.23], [4.52, 6.76, 11.21], [6.8, 5.38, 11.21], [5.66, 6.07, 13.4], [7.92, 7.4, 13.4], [3.41, 4.74, 13.4], [3.35, 6.07, 15.59], [5.72, 4.74, 15.59], [5.61, 7.4, 15.59], [2.23, 4.05, 17.78], [4.49, 5.38, 17.78], [6.83, 6.76, 17.78], [4.55, 4.05, 19.98], [4.52, 6.76, 19.98], [6.8, 5.38, 19.98], [5.66, 6.07, 22.17], [7.92, 7.4, 22.17], [3.41, 4.74, 22.17], [12.6, 6.07, 24.34], [5.72, 4.74, 24.35], [5.61, 7.4, 24.35], [2.25, 4.05, 26.54], [4.49, 5.4, 26.54], [6.84, 6.77, 26.53], [4.59, 4.05, 28.67], [4.58, 6.79, 28.77], [6.85, 5.4, 28.75], [5.74, 2.02, 6.93], [8.11, 0.65, 6.73], [7.99, 3.39, 6.73], [9.09, 8.09, 9.08], [6.88, 1.32, 9.0], [9.21, 2.72, 9.0], [11.4, 8.09, 11.23], [6.91, 2.71, 11.21], [9.19, 1.33, 11.21], [8.05, 2.02, 13.4], [10.31, 3.36, 13.4], [5.79, 0.69, 13.4], [5.74, 2.02, 15.59], [8.11, 0.69, 15.59], [8.0, 3.36, 15.59], [4.62, 0.0, 17.78], [6.88, 1.33, 17.78], [9.22, 2.72, 17.78], [6.93, 0.0, 19.98], [6.91, 2.72, 19.98], [9.19, 1.33, 19.98], [8.05, 2.02, 22.17], [10.31, 3.36, 22.17], [5.79, 0.69, 22.17], [5.74, 2.02, 24.34], [8.11, 0.7, 24.35], [7.99, 3.36, 24.35], [4.63, 0.01, 26.52], [6.88, 1.35, 26.53], [9.23, 2.73, 26.52], [6.97, 0.01, 28.68], [6.91, 2.73, 28.74], [9.25, 1.32, 28.68], [7.97, 6.07, 6.93], [10.34, 4.7, 6.73], [10.22, 7.43, 6.73], [6.86, 4.04, 9.08], [9.12, 5.37, 9.0], [11.44, 6.77, 9.0], [9.17, 4.04, 11.23], [9.15, 6.76, 11.21], [11.42, 5.38, 11.21], [10.29, 6.07, 13.4], [12.54, 7.4, 13.4], [8.03, 4.74, 13.4], [7.97, 6.07, 15.59], [10.34, 4.74, 15.59], [10.23, 7.4, 15.59], [6.86, 4.05, 17.78], [9.11, 5.38, 17.78], [11.46, 6.76, 17.78], [9.17, 4.05, 19.98], [9.15, 6.76, 19.98], [11.43, 5.38, 19.98], [10.29, 6.07, 22.17], [12.54, 7.4, 22.17], [8.03, 4.74, 22.17], [7.98, 6.07, 24.34], [10.35, 4.74, 24.35], [10.23, 7.4, 24.36], [6.86, 4.05, 26.53], [9.11, 5.39, 26.52], [11.46, 6.77, 26.56], [9.21, 4.06, 28.67], [9.15, 6.79, 28.69], [11.48, 5.35, 28.77], [10.74, 4.03, 41.27], [9.27, 1.3, 41.26], [7.64, 4.06, 41.27], [1.54, 1.32, 39.16], [12.96, 8.08, 39.15], [8.45, 2.68, 39.17], [10.74, 4.03, 37.04], [9.25, 1.31, 37.05], [7.64, 4.04, 37.04], [1.54, 1.33, 34.94], [12.97, 8.08, 34.94], [8.45, 2.67, 34.94], [10.72, 4.03, 32.79], [9.25, 1.32, 32.87], [7.6, 4.04, 32.89], [1.55, 1.28, 30.83], [12.92, 8.09, 30.85], [8.48, 2.71, 30.82], [6.16, 1.33, 41.27], [9.16, 6.7, 41.26], [3.07, 1.36, 41.27], [10.68, 6.72, 39.16], [8.39, 5.38, 39.15], [8.34, 8.08, 39.17], [6.16, 1.33, 37.04], [9.15, 6.71, 37.05], [3.07, 1.34, 37.04], [10.68, 6.72, 34.94], [8.4, 5.38, 34.94], [8.35, 8.07, 34.94], [6.17, 1.31, 32.8], [9.15, 6.71, 32.87], [3.09, 1.38, 32.89], [10.69, 6.76, 30.82], [8.43, 5.34, 30.83], [8.29, 8.06, 30.85], [6.06, 6.73, 41.27], [4.59, 4.0, 41.26], [12.21, 6.75, 41.27], [6.11, 4.02, 39.16], [3.82, 2.68, 39.15], [3.77, 5.38, 39.17], [6.06, 6.73, 37.04], [4.58, 4.01, 37.05], [12.22, 6.74, 37.04], [6.12, 4.03, 34.97], [3.82, 2.67, 34.97], [3.77, 5.38, 34.97], [6.07, 6.75, 32.81], [4.58, 4.02, 32.95], [12.23, 6.7, 32.88], [6.07, 4.04, 30.87], [3.85, 2.71, 30.86], [3.81, 5.35, 30.86]], "relaxed_positions_A": [[1.12, 2.02, 6.93], [3.49, 0.65, 6.73], [3.36, 3.39, 6.73], [13.71, 8.09, 9.08], [2.26, 1.32, 9.0], [4.59, 2.72, 9.0], [6.78, 8.09, 11.23], [2.29, 2.71, 11.21], [4.57, 1.33, 11.21], [3.43, 2.02, 13.4], [5.69, 3.36, 13.4], [1.17, 0.69, 13.4], [1.12, 2.02, 15.59], [3.48, 0.69, 15.59], [3.37, 3.36, 15.59], [0.0, 0.0, 17.78], [2.26, 1.33, 17.78], [4.6, 2.72, 17.78], [2.31, 0.0, 19.98], [2.29, 2.72, 19.98], [4.57, 1.33, 19.98], [3.43, 2.02, 22.17], [5.69, 3.36, 22.17], [1.17, 0.69, 22.17], [1.13, 2.03, 24.36], [3.49, 0.69, 24.36], [3.38, 3.36, 24.36], [0.01, 0.0, 26.55], [2.27, 1.34, 26.57], [4.61, 2.71, 26.56], [2.35, -0.01, 28.72], [2.28, 2.76, 28.8], [4.67, 1.32, 28.79], [3.35, 6.07, 6.93], [5.72, 4.7, 6.73], [5.6, 7.43, 6.73], [11.48, 4.04, 9.08], [4.49, 5.37, 9.0], [6.82, 6.77, 9.0], [4.54, 4.04, 11.23], [4.52, 6.76, 11.21], [6.8, 5.38, 11.21], [5.66, 6.07, 13.4], [7.92, 7.4, 13.4], [3.41, 4.74, 13.4], [3.35, 6.07, 15.59], [5.72, 4.74, 15.59], [5.61, 7.4, 15.59], [2.23, 4.05, 17.78], [4.49, 5.38, 17.78], [6.83, 6.76, 17.78], [4.55, 4.05, 19.98], [4.52, 6.76, 19.98], [6.8, 5.38, 19.98], [5.66, 6.07, 22.17], [7.92, 7.4, 22.17], [3.41, 4.74, 22.17], [12.6, 6.07, 24.36], [5.72, 4.74, 24.36], [5.62, 7.4, 24.36], [2.25, 4.05, 26.56], [4.5, 5.39, 26.56], [6.85, 6.76, 26.55], [4.6, 4.05, 28.71], [4.58, 6.79, 28.79], [6.84, 5.38, 28.76], [5.74, 2.02, 6.93], [8.11, 0.65, 6.73], [7.99, 3.39, 6.73], [9.09, 8.09, 9.08], [6.88, 1.32, 9.0], [9.21, 2.72, 9.0], [11.4, 8.09, 11.23], [6.91, 2.71, 11.21], [9.19, 1.33, 11.21], [8.05, 2.02, 13.4], [10.31, 3.36, 13.4], [5.79, 0.69, 13.4], [5.74, 2.02, 15.59], [8.11, 0.69, 15.59], [8.0, 3.36, 15.59], [4.62, 0.0, 17.78], [6.88, 1.33, 17.78], [9.22, 2.72, 17.78], [6.93, 0.0, 19.98], [6.91, 2.72, 19.98], [9.19, 1.33, 19.98], [8.05, 2.02, 22.17], [10.31, 3.36, 22.17], [5.79, 0.69, 22.17], [5.75, 2.02, 24.36], [8.12, 0.69, 24.36], [8.0, 3.36, 24.35], [4.64, 0.01, 26.55], [6.89, 1.34, 26.55], [9.23, 2.72, 26.54], [6.97, 0.02, 28.73], [6.9, 2.73, 28.76], [9.24, 1.32, 28.72], [7.97, 6.07, 6.93], [10.34, 4.7, 6.73], [10.22, 7.43, 6.73], [6.86, 4.04, 9.08], [9.12, 5.37, 9.0], [11.44, 6.77, 9.0], [9.17, 4.04, 11.23], [9.15, 6.76, 11.21], [11.42, 5.38, 11.21], [10.29, 6.07, 13.4], [12.54, 7.4, 13.4], [8.03, 4.74, 13.4], [7.97, 6.07, 15.59], [10.34, 4.74, 15.59], [10.23, 7.4, 15.59], [6.86, 4.05, 17.78], [9.11, 5.38, 17.78], [11.46, 6.76, 17.78], [9.17, 4.05, 19.98], [9.15, 6.76, 19.98], [11.43, 5.38, 19.98], [10.29, 6.07, 22.17], [12.54, 7.4, 22.17], [8.03, 4.74, 22.17], [7.98, 6.07, 24.36], [10.35, 4.74, 24.36], [10.24, 7.4, 24.36], [6.87, 4.05, 26.55], [9.13, 5.38, 26.54], [11.47, 6.77, 26.57], [9.21, 4.06, 28.72], [9.15, 6.79, 28.72], [11.47, 5.35, 28.78], [10.71, 4.02, 41.34], [9.24, 1.3, 41.33], [7.61, 4.05, 41.34], [1.51, 1.32, 39.23], [12.94, 8.08, 39.22], [8.42, 2.68, 39.24], [10.71, 4.02, 37.11], [9.23, 1.31, 37.12], [7.62, 4.03, 37.11], [1.51, 1.31, 35.0], [12.95, 8.06, 35.0], [8.42, 2.67, 35.0], [10.67, 4.01, 32.86], [9.23, 1.31, 32.92], [7.55, 4.03, 32.92], [1.54, 1.33, 30.85], [12.91, 8.07, 30.89], [8.44, 2.68, 30.86], [6.14, 1.33, 41.34], [9.14, 6.7, 41.33], [3.04, 1.35, 41.34], [10.66, 6.72, 39.23], [8.36, 5.38, 39.22], [8.32, 8.07, 39.24], [6.14, 1.32, 37.11], [9.12, 6.71, 37.12], [3.05, 1.33, 37.11], [10.66, 6.71, 35.0], [8.38, 5.36, 35.0], [8.33, 8.07, 35.0], [6.15, 1.28, 32.88], [9.13, 6.68, 32.92], [3.08, 1.41, 32.92], [10.67, 6.72, 30.86], [8.37, 5.35, 30.86], [8.29, 8.07, 30.89], [6.04, 6.72, 41.34], [4.56, 4.0, 41.33], [12.18, 6.75, 41.34], [6.09, 4.02, 39.23], [3.79, 2.68, 39.22], [3.75, 5.37, 39.24], [6.03, 6.72, 37.11], [4.55, 4.01, 37.12], [12.19, 6.73, 37.11], [6.09, 4.04, 35.03], [3.78, 2.69, 35.03], [3.75, 5.37, 35.02], [6.06, 6.76, 32.88], [4.56, 4.01, 33.0], [12.23, 6.66, 32.91], [6.05, 4.05, 30.92], [3.82, 2.7, 30.9], [3.78, 5.35, 30.9]], "largest_force_eV_per_A": 0.02}, "notes_on_the_results": {"warnings": ["The slab of RuAl₂ carries a field, by which its levels are put 0.20 eV lower at the interface than in its middle. The values are less sure for that.", "Alone, the slab of RuAl₂ has states deep in its gap, as a face that isn't fully reconstructed does. Its bare levels, the dipole and the work may therefore be far from a real surface's.", "A negative barrier's size isn't reliable, since the edges were corrected after the charge had settled, and the k-mesh misses the band's extremum. It means that there is little or no barrier, and that the other is about the gap."]}, "run_times": ["structure search with the learned potential PET-MAD and D3 (186 atoms): 261 s on 16 vCPUs (AMD EPYC).", "r²SCAN+rVV10 potentials and edges of a bulk crystal in our DFT code (6 atoms): 6 s on 16 vCPUs (AMD EPYC).", "HSE06 band edges of a bulk crystal in our DFT code (6 atoms): 12 s on 16 vCPUs (Intel Xeon).", "r²SCAN+rVV10 relaxation of a slab in our DFT code, 5 runs (54 to 186 atoms): 25 to 986 s each on 16 vCPUs (AMD EPYC, Intel Xeon).", "r²SCAN+rVV10 single point of a slab in our DFT code, 2 runs (186 atoms): 251 to 268 s each on 60 vCPUs (AMD EPYC).", "r²SCAN+rVV10 single point of a slab in our DFT code, 3 runs (54 to 132 atoms): 55 to 224 s each on 16 vCPUs (AMD EPYC, Intel Xeon)."]}